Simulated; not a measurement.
{"series": "Ordered monolayers: R = phenyl; bare Al(111); 3.63 molecules per nm²", "what_changes": "the head", "about": "These values are gathered from the members' own records, and the series may have further members that aren't given here. A pair of members is compared in the methods that have both. The methods disagree on it if two put it in opposite orders, each by more than any stated margin, and it's otherwise too close to tell if one is within that margin. Signs are counted likewise. A percentage is null where the mean size is within the margin. Agreement between methods doesn't show that they're right.", "quantities": [{"quantity": "the energy of the equation, per molecule, in eV", "methods_and_checks": ["Plane-wave PAW DFT in VASP 6.6.1, at 0 K with no vibrations. rev-vdW-DF2 relaxed the structures, and r²SCAN+rVV10, optB88-vdW and BEEF-vdW are single points on those. This slab is thin: in single points with six more planes, three layers bound 0.05 to 0.14 eV (3 to 4%) more weakly, and their changes of work function were up to 0.1 eV (8%) more negative. These calculations missed our marks against measured monolayers, as their changes of work function are off by 69 to 87%, mostly too negative, and their energies are unchecked. A second, harder search of 55 random layers found a packing over 0.1 eV lower for 3 of them, by up to 0.3 eV (16%). It moved their changes of work function, which depend strongly on the packing, by about 0.14 eV (12%) on average, and by up to 1.6 eV."], "members": [{"member": "R–COOH → RCOO* + ½ H₂", "rev-vdW-DF2": -2.08, "r²SCAN+rVV10": -2.11, "optB88-vdW": -2.31, "BEEF-vdW": -1.95}, {"member": "R–C≡CH → RCC* + ½ H₂", "rev-vdW-DF2": -0.87, "r²SCAN+rVV10": -0.85, "optB88-vdW": -1.01, "BEEF-vdW": -0.64}, {"member": "R–NH₂ → RNH₂*", "rev-vdW-DF2": -0.83, "r²SCAN+rVV10": -0.84, "optB88-vdW": -0.95, "BEEF-vdW": -0.49}, {"member": "R–OH → RO* + ½ H₂", "rev-vdW-DF2": -1.36, "r²SCAN+rVV10": -1.32, "optB88-vdW": -1.59, "BEEF-vdW": -1.18}, {"member": "R–PO(OH)₂ → RPO₃* + H₂", "rev-vdW-DF2": -3.52, "r²SCAN+rVV10": -3.64, "optB88-vdW": -3.85, "BEEF-vdW": -3.34}, {"member": "R–PO(OH)₂ → RPO₃H* + ½ H₂", "rev-vdW-DF2": -2.85, "r²SCAN+rVV10": -2.85, "optB88-vdW": -3.14, "BEEF-vdW": -2.56}, {"member": "R–SH → RS* + ½ H₂", "rev-vdW-DF2": -1.44, "r²SCAN+rVV10": -1.39, "optB88-vdW": -1.59, "BEEF-vdW": -1.17}, {"member": "R–SO₃H → RSO₃* + ½ H₂", "rev-vdW-DF2": -2.23, "r²SCAN+rVV10": -2.25, "optB88-vdW": -2.52, "BEEF-vdW": -2.04}], "agreement": {"margin": 0.1, "all methods": {"on_each_member's_sign": {"agree": 8, "disagree": 0}, "on_each_pair's_order": {"agree": 25, "disagree": 0, "too_close_to_tell": 3}}, "r²SCAN+rVV10 against rev-vdW-DF2": {"on_each_member's_sign": {"agree": 8, "disagree": 0}, "on_each_pair's_order": {"agree": 26, "disagree": 0, "too_close_to_tell": 2}, "mean_difference": -0.00875, "mean_absolute_difference_as_percent_of_the_mean_size": 1.9, "mean_absolute_difference_in_changes_between_members_as_percent_of_their_mean_size": 5.2}, "optB88-vdW against rev-vdW-DF2": {"on_each_member's_sign": {"agree": 8, "disagree": 0}, "on_each_pair's_order": {"agree": 26, "disagree": 0, "too_close_to_tell": 2}, "mean_difference": -0.223, "mean_absolute_difference_as_percent_of_the_mean_size": 11.7, "mean_absolute_difference_in_changes_between_members_as_percent_of_their_mean_size": 8.3}, "BEEF-vdW against rev-vdW-DF2": {"on_each_member's_sign": {"agree": 8, "disagree": 0}, "on_each_pair's_order": {"agree": 25, "disagree": 0, "too_close_to_tell": 3}, "mean_difference": 0.226, "mean_absolute_difference_as_percent_of_the_mean_size": 11.9, "mean_absolute_difference_in_changes_between_members_as_percent_of_their_mean_size": 7.3}}}, {"quantity": "the change of work function, in eV", "methods_and_checks": ["Plane-wave PAW DFT in VASP 6.6.1, at 0 K with no vibrations. rev-vdW-DF2 relaxed the structures, and r²SCAN+rVV10, optB88-vdW and BEEF-vdW are single points on those. This slab is thin: in single points with six more planes, three layers bound 0.05 to 0.14 eV (3 to 4%) more weakly, and their changes of work function were up to 0.1 eV (8%) more negative. These calculations missed our marks against measured monolayers, as their changes of work function are off by 69 to 87%, mostly too negative, and their energies are unchecked. A second, harder search of 55 random layers found a packing over 0.1 eV lower for 3 of them, by up to 0.3 eV (16%). It moved their changes of work function, which depend strongly on the packing, by about 0.14 eV (12%) on average, and by up to 1.6 eV."], "members": [{"member": "R–COOH → RCOO* + ½ H₂", "rev-vdW-DF2": -1.61, "r²SCAN+rVV10": -1.79, "optB88-vdW": -1.57, "BEEF-vdW": -1.55}, {"member": "R–C≡CH → RCC* + ½ H₂", "rev-vdW-DF2": -1.01, "r²SCAN+rVV10": -1.13, "optB88-vdW": -0.95, "BEEF-vdW": -0.95}, {"member": "R–NH₂ → RNH₂*", "rev-vdW-DF2": -1.78, "r²SCAN+rVV10": -1.92, "optB88-vdW": -1.77, "BEEF-vdW": -1.78}, {"member": "R–OH → RO* + ½ H₂", "rev-vdW-DF2": 0.43, "r²SCAN+rVV10": 0.46, "optB88-vdW": 0.48, "BEEF-vdW": 0.54}, {"member": "R–PO(OH)₂ → RPO₃* + H₂", "rev-vdW-DF2": -1.24, "r²SCAN+rVV10": -1.32, "optB88-vdW": -1.19, "BEEF-vdW": -1.13}, {"member": "R–PO(OH)₂ → RPO₃H* + ½ H₂", "rev-vdW-DF2": -1.77, "r²SCAN+rVV10": -1.89, "optB88-vdW": -1.73, "BEEF-vdW": -1.69}, {"member": "R–SH → RS* + ½ H₂", "rev-vdW-DF2": -0.58, "r²SCAN+rVV10": -0.65, "optB88-vdW": -0.53, "BEEF-vdW": -0.5}, {"member": "R–SO₃H → RSO₃* + ½ H₂", "rev-vdW-DF2": -1.5, "r²SCAN+rVV10": -1.58, "optB88-vdW": -1.46, "BEEF-vdW": -1.41}], "agreement": {"margin": 0.3, "all methods": {"on_each_member's_sign": {"agree": 8, "disagree": 0}, "on_each_pair's_order": {"agree": 20, "disagree": 0, "too_close_to_tell": 8}}, "r²SCAN+rVV10 against rev-vdW-DF2": {"on_each_member's_sign": {"agree": 8, "disagree": 0}, "on_each_pair's_order": {"agree": 20, "disagree": 0, "too_close_to_tell": 8}, "mean_difference": -0.095, "mean_absolute_difference_as_percent_of_the_mean_size": 8.3, "mean_absolute_difference_in_changes_between_members_as_percent_of_their_mean_size": 8.4}, "optB88-vdW against rev-vdW-DF2": {"on_each_member's_sign": {"agree": 8, "disagree": 0}, "on_each_pair's_order": {"agree": 20, "disagree": 0, "too_close_to_tell": 8}, "mean_difference": 0.0425, "mean_absolute_difference_as_percent_of_the_mean_size": 3.4, "mean_absolute_difference_in_changes_between_members_as_percent_of_their_mean_size": 1.9}, "BEEF-vdW against rev-vdW-DF2": {"on_each_member's_sign": {"agree": 8, "disagree": 0}, "on_each_pair's_order": {"agree": 20, "disagree": 0, "too_close_to_tell": 8}, "mean_difference": 0.0738, "mean_absolute_difference_as_percent_of_the_mean_size": 5.9, "mean_absolute_difference_in_changes_between_members_as_percent_of_their_mean_size": 4.7}}}]}